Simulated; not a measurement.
{"material": "P6/mmm ThNi₂(10-10) on Pnma Bi₂S₃(100)", "family": "metals on semiconductors and insulators", "design": {"substrate": "Bi2S3", "film": "ThNi2", "fit": 1}, "method": "One abrupt interface between two stoichiometric slabs in vacuum, at 0 K, with the film strained to the substrate. Indices are on the axes of each space group's standard setting. Each crystal was relaxed beforehand in r²SCAN+rVV10 in VASP. The learned potential PET-MAD ranked its faces and endings, and with D3 chose the arrangement, and but for magnetic metals and some other magnets set the film's thinning and inner displacements and each slab's far face, which DFT holds as they are. r²SCAN+rVV10 in our DFT code (PAW, 480 eV, dipole correction) relaxed up to 6 Å on each side of the interface, and the same atoms of each slab alone, for up to three pairs of endings. The values are those of the pair with the highest work of separation less the cost of its two cuts, which is the potential's less what the bare slabs gain in DFT. Band edges are those of the unstrained bulk crystals in HSE06, plus any spin–orbit shift, lined up by the atoms' potentials in each slab's middle, and followed to the interface along any field there. The spin–orbit shifts of Bi₂S₃ are HSE06's own, on that build. They're how far the whole zone's edges move, against the mean potential, when the coupling is turned on.", "check_against_measurements": {"summary": "The barriers were compared with published measurements on 249 pairs, whatever face was measured and with a pair's two barriers related by its measured gap, and were 0.45 eV off for electrons and 0.53 for holes (root mean square), with the largest misses on wide gaps. Their differences between two substrates under one metal beat predicting none, though for electrons only narrowly without the gaps of over 5 eV, but those between two metals on one substrate didn't: they were 0.44 eV off against 0.38, though 70% of those measured at 0.2 eV or more had the right sign. The works were compared with those of 62 pairs, mostly from liquid drops on ceramics or glass and then raised by 28% (the median by which the solid metals' calculated surface energies exceed their liquids' measured surface tensions), and were 0.76 J/m² too high on average, most of all on nitrides, SiC and diamond, and their differences were worse than predicting none (1.04 against 0.54 J/m²). The dipole is unchecked. Where two metals' barriers were calculated to differ by 0.65 eV or more, the measured difference was typically a third of that, so a ranking of metals is the calculation's, and may not hold in real contacts. The 25 electron barriers that were calculated at 0.6 eV or less, with 1.5 eV or more for holes, were 0.5 eV too low on average. About a fifth of the library was added after this comparison: most of its magnets, ordered alloys and semimetals, every crystal of over 24 atoms, and those with Pr, Nd or a noble gas. Eleven electron barriers with those metals, seven of them Cr's, were then 0.77 eV off, or 0.43 without Cr on BN, which was 2.2 eV too low. Three more were stopped unfinished.", "properties": {"electron barrier": {"bar": "missed, with an error in a change of substrate of 0.63 eV, against a bar of 0.40 and 1.31 for predicting no change", "least_change_taken_as_resolved": "0.65 eV"}, "hole barrier": {"bar": "missed, with an error in a change of substrate of 0.80 eV, against a bar of 0.40 and 1.71 for predicting no change", "least_change_taken_as_resolved": "0.8 eV"}}, "failed": {"a barrier's change between two metals on one substrate": "an error of 0.44 eV, against a bar of 0.40 and 0.38 for predicting no change", "work of separation": "an error in a change of 1.04 J/m², against a bar of 0.45 and 0.54 for predicting no change"}}, "known_limit": "Against measurements of liquid metals on crystals with a gap, this method's works of separation did worse than predicting no change. They are those of ideal, clean faces, and can be many times the measured ones, above all on diamond, SiC and nitrides.", "warnings": ["Nothing tests how far the two crystals would react in time, or whether this interface could be grown. Other faces, endings or oxygen contents can give very different values."], "caution": "Some of these results are doubtful; see the notes after them.", "substrate": {"formula": "Bi2S3", "space_group": "Pnma", "lattice_lengths_A": [11.379, 3.986, 11.102], "face": "(100)", "cells_in_the_ending": 1, "outer_planes_before_relaxing": "S, Bi at 0.6 Å, S at 1.0 Å, S at 1.9 Å", "on_the_relaxed_bare_face": "each element's outermost atom lies at a depth of 0.0 Å for S and 0.8 Å for Bi", "hse06_gap_eV": 1.47, "r2scan_rvv10_gap_without_spin_orbit_coupling_eV": 1.64, "spin_orbit_coupling_included": true, "bare_ionisation_energy_eV": 6.13, "bare_electron_affinity_eV": 4.66}, "film": {"formula": "ThNi2", "space_group": "P6/mmm", "lattice_lengths_A": [4.066, 4.066, 3.759], "face": "(10-10)", "cells_in_the_ending": 1, "outer_planes_before_relaxing": "Ni, Th at 1.2 Å, Ni at 2.3 Å", "on_the_relaxed_bare_face": "each element's outermost atom lies at a depth of 0.0 Å for Ni and 1.1 Å for Th", "note": "The lattice lengths are the unstrained crystal's, and the bare levels the strained film's.", "bare_work_function_eV": 4.41}, "fit": "3 cells of ThNi₂(10-10) on 1 of Bi₂S₃(100), with [1-210] along [010], in 44.3 Å² and 76 atoms; the film is strained by −1.6% and −2.0% in the plane and +2.8% along its normal", "values": {"electron_barrier_eV": -0.07, "hole_barrier_eV": 1.54, "work_of_separation_J_per_m2": null, "shortest_distance_across_A": 2.08, "interface_dipole_eV": -0.19}, "standard_errors": {"work_of_separation_J_per_m2": null, "electron_barrier_eV": 0.28, "hole_barrier_eV": 0.28, "interface_dipole_eV": 0.41, "shortest_distance_across_A": 0.06}, "definitions": {"electron_barrier_eV": "The substrate's conduction edge less the Fermi level.", "hole_barrier_eV": "The Fermi level less the substrate's valence edge.", "work_of_separation_J_per_m2": "The energy to part the interface into two relaxed slabs, with the film still strained.", "shortest_distance_across_A": "The shortest distance between an atom of the substrate and one of the film.", "interface_dipole_eV": "How far joining raises the film's levels against the substrate's, from where a common vacuum level puts them.", "standard_errors": "Rough allowances for tied endings, a field in a slab, charge in r²SCAN's bands or a semimetal's gap on the k-mesh. They aren't statistical, and leave out the method's own error."}, "search": ["Bi₂S₃ ends, before relaxing and in one cell of its face, in S, Bi at 0.6 Å, S at 1.0 Å, S at 1.9 Å", "ThNi₂ ends, before relaxing and in one cell of its face, in Ni, Th at 1.2 Å, Ni at 2.3 Å"], "other_endings": null, "bonding": "shortest distance across 2.08 Å (Ni–S, the film's atom first); contacts within 1.17 times their covalent radii and 0.7 Å of both atoms' shortest: Ni–S 11.3 per nm² at 2.08–2.32 Å, Ni–Bi 4.5 per nm² at 2.71–2.78 Å, Th–S 6.8 per nm² at 2.78–2.99 Å, Th–Bi 2.3 per nm² at 3.35 Å", "structure": {"cell_A": [[3.986, 0.0, 0.0], [0.0, 11.102, 0.0], [0.0, 0.0, 50.4]], "symbols": "S Bi S S Bi Bi S S Bi S S Bi S S Bi Bi S S Bi S S Bi S S Bi Bi S S Bi S S Bi S S Bi Bi S S Bi S Ni Th Ni Ni Th Ni Ni Th Ni Ni Th Ni Ni Th Ni Ni Th Ni Ni Th Ni Ni Th Ni Ni Th Ni Ni Th Ni Ni Th Ni Ni Th Ni", "substrate_atoms": 40, "positions_from_the_learned_potential_A": [[0.99, 2.11, 7.31], [2.98, 0.49, 8.07], [2.98, 5.05, 8.27], [0.99, 9.66, 9.29], [0.99, 3.84, 9.49], [2.98, 7.55, 10.06], [2.98, 1.47, 10.42], [0.99, 6.19, 11.24], [0.99, 10.81, 11.65], [2.98, 9.01, 12.29], [1.0, 3.41, 13.11], [2.99, 5.19, 13.72], [2.99, 0.63, 14.16], [1.0, 6.98, 14.99], [1.0, 1.94, 15.38], [2.99, 9.17, 15.71], [2.99, 4.12, 16.1], [1.0, 10.47, 16.93], [1.0, 5.91, 17.37], [2.99, 7.69, 17.98], [1.0, 2.14, 18.8], [2.99, 0.36, 19.41], [2.99, 4.92, 19.85], [1.0, 9.67, 20.68], [1.0, 3.62, 21.07], [2.99, 7.49, 21.4], [2.99, 1.43, 21.79], [1.0, 6.18, 22.62], [1.0, 10.74, 23.06], [2.99, 8.96, 23.67], [0.88, 3.44, 24.52], [2.8, 5.14, 25.14], [3.04, 0.58, 25.52], [0.97, 7.18, 26.42], [1.05, 1.84, 26.74], [2.93, 8.98, 26.79], [3.1, 2.06, 28.99], [1.13, 10.62, 28.63], [1.38, 4.97, 28.36], [3.11, 8.14, 29.36], [0.96, 10.8, 43.09], [3.13, 8.98, 41.99], [1.24, 10.83, 40.82], [3.24, 10.83, 39.6], [1.27, 8.99, 38.39], [3.28, 10.84, 37.24], [1.28, 10.84, 35.99], [3.23, 9.05, 34.78], [1.18, 10.86, 33.55], [3.17, 10.88, 32.21], [1.13, 9.03, 31.11], [3.12, 11.02, 29.69], [0.96, 3.4, 43.09], [3.13, 1.57, 41.99], [1.24, 3.43, 40.82], [3.24, 3.43, 39.6], [1.27, 1.59, 38.39], [3.28, 3.44, 37.24], [1.28, 3.44, 35.99], [3.24, 1.53, 34.83], [1.24, 3.28, 33.68], [3.23, 3.27, 32.42], [1.16, 1.58, 31.05], [3.31, 3.87, 30.04], [0.96, 7.1, 43.09], [3.13, 5.27, 41.99], [1.24, 7.13, 40.82], [3.24, 7.13, 39.6], [1.27, 5.29, 38.39], [3.28, 7.14, 37.24], [1.28, 7.14, 35.99], [3.25, 5.3, 34.91], [1.24, 7.28, 33.66], [3.23, 7.2, 32.36], [1.27, 5.25, 31.7], [3.21, 6.16, 29.99]], "relaxed_positions_A": [[0.99, 2.11, 7.31], [2.98, 0.49, 8.07], [2.98, 5.05, 8.27], [0.99, 9.66, 9.29], [0.99, 3.84, 9.49], [2.98, 7.55, 10.06], [2.98, 1.47, 10.42], [0.99, 6.19, 11.24], [0.99, 10.81, 11.65], [2.98, 9.01, 12.29], [1.0, 3.41, 13.11], [2.99, 5.19, 13.72], [2.99, 0.63, 14.16], [1.0, 6.98, 14.99], [1.0, 1.94, 15.38], [2.99, 9.17, 15.71], [2.99, 4.12, 16.1], [1.0, 10.47, 16.93], [1.0, 5.91, 17.37], [2.99, 7.69, 17.98], [1.0, 2.14, 18.8], [2.99, 0.36, 19.41], [2.99, 4.92, 19.85], [1.0, 9.67, 20.68], [1.0, 3.62, 21.07], [2.99, 7.49, 21.4], [2.99, 1.43, 21.79], [1.0, 6.18, 22.62], [1.0, 10.74, 23.06], [2.99, 8.96, 23.67], [0.9, 3.44, 24.51], [2.82, 5.14, 25.17], [3.01, 0.61, 25.53], [0.96, 7.16, 26.43], [1.02, 1.89, 26.75], [2.87, 9.01, 26.77], [3.09, 2.02, 29.04], [1.13, 10.6, 28.57], [1.45, 4.98, 28.4], [3.11, 8.15, 29.33], [0.94, 10.77, 43.18], [3.11, 8.94, 42.09], [1.22, 10.8, 40.91], [3.22, 10.8, 39.69], [1.24, 8.95, 38.48], [3.26, 10.8, 37.34], [1.26, 10.8, 36.09], [3.22, 9.01, 34.8], [1.18, 10.79, 33.61], [3.17, 10.81, 32.22], [1.13, 8.98, 31.08], [3.13, 10.93, 29.69], [0.94, 3.37, 43.18], [3.11, 1.54, 42.09], [1.22, 3.39, 40.91], [3.22, 3.4, 39.69], [1.24, 1.55, 38.48], [3.26, 3.4, 37.34], [1.26, 3.4, 36.09], [3.24, 1.47, 34.82], [1.26, 3.25, 33.77], [3.26, 3.26, 32.49], [1.17, 1.54, 31.05], [3.35, 3.86, 30.08], [0.94, 7.07, 43.18], [3.11, 5.24, 42.09], [1.22, 7.09, 40.91], [3.22, 7.1, 39.69], [1.24, 5.25, 38.48], [3.26, 7.1, 37.34], [1.26, 7.1, 36.09], [3.26, 5.25, 34.99], [1.24, 7.23, 33.74], [3.23, 7.12, 32.43], [1.31, 5.2, 31.73], [3.26, 6.19, 30.02]], "largest_force_eV_per_A": 0.028}, "notes_on_the_results": {"warnings": ["A negative barrier's size isn't reliable, since the edges were corrected after the charge had settled, and the k-mesh misses the band's extremum. It means that there is little or no barrier, and that the other is about the gap.", "The joined cell has rearranged, moving an atom of S in Bi₂S₃ by 2.6 Å, and another search could end elsewhere.", "The crystals have begun to react or mix, and the values include that. These atoms have lost at least half of their shortest bonds to their own crystal, and are bonded to the other: 1 Bi of Bi₂S₃ (from S to Ni) and 1 S of Bi₂S₃ (from Bi to Ni).", "The comparison with measurements had no search of the whole zone, and took every spin–orbit shift from r²SCAN, so it doesn't test how the edges of Bi₂S₃ are found here.", "Another pair of endings ties with the first, in this ranking or in the potential's alone, so its values could have come first."], "why_null": "Values of work_of_separation_J_per_m2 and other_endings that aren't known to be sound are left out."}, "run_times": ["structure search with the learned potential PET-MAD and D3 (76 atoms): 162 s on 16 vCPUs (AMD EPYC).", "r²SCAN+rVV10 potentials and edges of a bulk crystal in our DFT code (20 atoms): 10 s on 16 vCPUs (Intel Xeon).", "HSE06 band edges of a bulk crystal in our DFT code (20 atoms): 10 s on 60 vCPUs (AMD EPYC).", "r²SCAN+rVV10 relaxation of a slab in our DFT code, 7 runs (36 to 76 atoms): 45 to 293 s each on 16 vCPUs (AMD EPYC, Intel Xeon).", "r²SCAN+rVV10 single point of a slab in our DFT code, 7 runs (36 to 76 atoms): 48 to 304 s each on 16 vCPUs (AMD EPYC).", "HSE06 band edges of Bi₂S₃, at listed points and over the zone, in our DFT code (20 atoms): 26 s on 16 vCPUs (AMD EPYC).", "HSE06 band edges of Bi₂S₃ over the zone, without and with spin–orbit coupling, each started from r²SCAN, in our DFT code (20 atoms): 191 s on 16 vCPUs (Intel Xeon)."]}